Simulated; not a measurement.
{"series": "Adsorption of the hydrides of group 16 on hydroxylated monoclinic HfO₂(-111), with 2.3 terminal OH and 2.3 bridging OH per nm², beyond DFT", "what_changes": "the element", "about": "These values are gathered from the members' own records, and the series may have further members that aren't given here. A pair of members is compared in the methods that have both. The methods disagree on it if two put it in opposite orders, each by more than any stated margin, and it's otherwise too close to tell if one is within that margin. Signs are counted likewise. A percentage is null where the mean size is within the margin. Agreement between methods doesn't show that they're right.", "quantities": [{"quantity": "adsorption energy, in eV", "methods_and_checks": ["Plane-wave PAW DFT, with one adsorbate in a periodic slab's cell. A learned potential proposed the poses, r²SCAN+rVV10 relaxed the best, and the other functionals took its lowest structure, which they relaxed again on metals and left as it was elsewhere, so another form may be lower in them. Each value is for the lowest structure found in which the adsorbate stays whole, counted from the clean slab and the free adsorbate, and is negative for binding. A member that reacted in every start, or in effect in its lowest structure, is missing. Reactions weren't searched for and no barrier was calculated, so a member with no remark on a lower product may be only metastable too. Members can also differ in their cell, as each one's coverage shows, and unlike surfaces in their slab's thickness and in how fully they're ended. The methods beyond DFT are single points on r²SCAN+rVV10's structures. The RPA takes the whole slab and PBEsol's orbitals, and rSE adds renormalised single excitations. A CCSD(T)-corrected value is RPA+rSE's on the slab, or failing that r²SCAN+rVV10's, plus CCSD(T)'s difference from it on a capped cluster."], "members": [{"member": "H2O", "note": "0.8 per nm²; O bonded to the surface's Hf at 2.29 Å, hydrogen-bonded; in r²SCAN+rVV10 its class is unchecked against measurements; in RPA+rSE its class is unchecked against measurements", "RPA+rSE": -1.36, "RPA": -1.24, "r²SCAN+rVV10": -1.4, "rev-vdW-DF2": -1.23, "RPBE-D3": -1.11, "HSE06-D3": -1.31, "ωB97M-V": -1.38}, {"member": "H2S", "note": "0.8 per nm²; S bonded to the surface's Hf at 2.82 Å, hydrogen-bonded; in r²SCAN+rVV10 its class is unchecked against measurements; in RPA+rSE its class is unchecked against measurements", "RPA+rSE": -0.92, "RPA": -0.77, "r²SCAN+rVV10": -0.95, "rev-vdW-DF2": -0.83, "RPBE-D3": -0.8, "HSE06-D3": -0.99, "ωB97M-V": -0.89}], "agreement": {"margin": 0.05, "all methods": {"on_each_member's_sign": {"agree": 2, "disagree": 0}, "on_each_pair's_order": {"agree": 1, "disagree": 0}}, "RPA against RPA+rSE": {"on_each_member's_sign": {"agree": 2, "disagree": 0}, "on_each_pair's_order": {"agree": 1, "disagree": 0}, "mean_difference": 0.135, "mean_absolute_difference_as_percent_of_the_mean_size": 11.8, "mean_absolute_difference_in_changes_between_members_as_percent_of_their_mean_size": 6.8}, "r²SCAN+rVV10 against RPA+rSE": {"on_each_member's_sign": {"agree": 2, "disagree": 0}, "on_each_pair's_order": {"agree": 1, "disagree": 0}, "mean_difference": -0.035, "mean_absolute_difference_as_percent_of_the_mean_size": 3.1, "mean_absolute_difference_in_changes_between_members_as_percent_of_their_mean_size": 2.3}, "rev-vdW-DF2 against RPA+rSE": {"on_each_member's_sign": {"agree": 2, "disagree": 0}, "on_each_pair's_order": {"agree": 1, "disagree": 0}, "mean_difference": 0.11, "mean_absolute_difference_as_percent_of_the_mean_size": 9.6, "mean_absolute_difference_in_changes_between_members_as_percent_of_their_mean_size": 9.1}, "RPBE-D3 against RPA+rSE": {"on_each_member's_sign": {"agree": 2, "disagree": 0}, "on_each_pair's_order": {"agree": 1, "disagree": 0}, "mean_difference": 0.185, "mean_absolute_difference_as_percent_of_the_mean_size": 16.2, "mean_absolute_difference_in_changes_between_members_as_percent_of_their_mean_size": 29.5}, "HSE06-D3 against RPA+rSE": {"on_each_member's_sign": {"agree": 2, "disagree": 0}, "on_each_pair's_order": {"agree": 1, "disagree": 0}, "mean_difference": -0.01, "mean_absolute_difference_as_percent_of_the_mean_size": 5.3, "mean_absolute_difference_in_changes_between_members_as_percent_of_their_mean_size": 27.3}, "ωB97M-V against RPA+rSE": {"on_each_member's_sign": {"agree": 2, "disagree": 0}, "on_each_pair's_order": {"agree": 1, "disagree": 0}, "mean_difference": 0.005, "mean_absolute_difference_as_percent_of_the_mean_size": 2.2, "mean_absolute_difference_in_changes_between_members_as_percent_of_their_mean_size": 11.4}}}]}